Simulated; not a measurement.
{"formula": "BaLa2Cu6", "space_group": "P6/mmm", "property": "orbital make-up of the electronic states", "method": {"name": "r²SCAN, with Löwdin's projections of the states", "program": "our DFT code", "known_error": "In our tests on 61 crystals, our DFT code and VASP agreed within 0.05 eV on a centre and 1 point on a share nine times in ten, but another choice of orbitals often changes a share by 10 to 60% of itself, and typically moves a centre by 0.1 eV, or by 0.3 for an early metal's d and 0.7 for a metal's p."}, "notes": ["Our DFT code projects the states on free atoms' orbitals, made orthogonal by Löwdin's method, and our own script averages over energy, so counts and shares are approximate.", "A shell's centre is the mean energy of the middle 80% of its filled states, over all its element's atoms, and its marks are the means around their 10% and 90% points. Its count includes its share of the bonds, so a formally empty shell has one too.", "Energies are from the Fermi level, and states are counted down to −12 eV, or −17 for Ba 5p and La 5d. A shell may have gaps between its marks, so its centre is a mean and needn't be a level. Weight in a distant band can pull a mark far out, and the centre too.", "Densities of states are of both spins, and are converged to about 5%, except beside narrow peaks and in dips. Those at the Fermi level are averaged over about 0.1 eV, so beside a steep edge they take in its tail.", "The rest of the states lies in shells that aren't named, such as most elements' outer s, or in no orbital, as between the atoms. Most metals' empty p shells aren't projected on, so their neighbours' counts and shares take in part of that weight.", "The empty d shell of Ba is projected on for the shares, and not for the counts.", "The d shells of Ba and La are wide enough to take in part of the neighbours' states, so their weight in the filled states and at the Fermi level can be too high.", "The f shell of La is empty in the free atom, so its count is mixed in from other states, and its weight in the filled states and at the Fermi level depends much on the projection.", "These states are calculated without spin–orbit coupling, which would split Ba 5p."], "structure": {"cell": {"a": 7.505, "c": 4.012}, "sites": [["Ba", "1a", 0, 0, 0], ["La", "2c", "1/3", "2/3", 0], ["Cu", "6k", 0.339, 0, 0.5]], "relaxed_in": "r²SCAN", "starting_structure": "a guess, made by putting other elements into a known structure and scaling its cell"}, "values": {"filled_shells": {"Ba 5p": {"electrons_per_atom": 6.0, "centre_eV": -13.53, "lower_mark_eV": -13.8, "upper_mark_eV": -12.7}, "La 5d": {"electrons_per_atom": 2.4, "centre_eV": -2.23, "lower_mark_eV": -4.6, "upper_mark_eV": -0.2}, "La 4f": {"electrons_per_atom": 0.2, "centre_eV": -1.95, "lower_mark_eV": -3.8, "upper_mark_eV": -0.2}, "Cu 3d": {"electrons_per_atom": 9.8, "centre_eV": -3.11, "lower_mark_eV": -3.8, "upper_mark_eV": -2.4}}, "states_at_the_fermi_level_per_eV_per_atom": 0.57, "mean_states_per_eV_per_atom_in_ranges_from_the_fermi_level": {"−1.5 to 0 eV": 0.41, "−0.3 to 0 eV": 0.6, "0 to 0.3 eV": 0.64, "0 to 1.5 eV": 0.98}, "shares_at_the_fermi_level_percent": {"La 5d": 44, "Ba 5d": 13, "Cu 3d": 7, "La 4f": 4, "the rest": 32}, "states_at_the_fermi_level_per_eV_per_atom_of_its_element": {"Ba 5d": 0.66, "La 5d": 1.13, "La 4f": 0.11, "Cu 3d": 0.062}}, "ground_state": {"method": "r²SCAN", "program": "our DFT code", "energy_above_hull_meV_per_atom": 54, "magnetic_order": "none"}, "notes_on_the_results": {"notes": ["Within 1.5 eV of the Fermi level the density of states, per eV and atom and averaged over about 0.1 eV, is highest (1.33) at +1.25 eV. Within 1.5 eV of the Fermi level it is lowest (0.28) at −0.60 eV."]}, "run_times": {"this_property": ["Our DFT code, r²SCAN single point with density of states, 2 runs (9 atoms, 324 k-points, 1,600-point k-mesh for the density of states): 14 s each on 16 vCPUs (AMD EPYC).", "Of these, the runs added for the analysis of the shells (methods run: r²SCAN) used 3.7 vCPU-minutes.", "Of these, the runs added for the analysis of the Fermi level (methods run: r²SCAN) used 3.7 vCPU-minutes.", "A calculation may also rest on runs that weren't added for it."]}}